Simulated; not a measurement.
{"formula": "VSe3", "space_group": "P2_1/m", "property": "Bader charges", "method": {"name": "r²SCAN+rVV10, with Bader's analysis of the density", "program": "our DFT code", "known_error": "In our tests on over 100 crystals, our DFT code's and VASP's mean charges of an element differed by 0.01 e in the median, and by about 0.3 e at most, in perchlorates, where our DFT code's match a calculation with all the electrons."}, "notes": ["Sites are numbered by element in the order of the structure's list, and are given only where an element's atoms differ by 0.05 e or more.", "A Bader charge is not an oxidation state: in a salt it's usually smaller, and in an alloy it also counts how the atoms share the space.", "Our own script averages the atoms' charges, and gives any maximum of the density on a bond between two like atoms of a non-metal or metalloid to those atoms.", "Electrons between the atoms, as in an electride, count as an atom's unless the density has a maximum there.", "The remaining notes are on the crystal's structure and ground state.", "A non-collinear magnetic order, of which none was calculated, may be lower.", "Without a U, r²SCAN+rVV10 can turn an insulating sulfide or selenide with moments into a metal, as r²SCAN did GaV₄S₈ in our tests, though most such metals had no gap in HSE06 either.", "r²SCAN+rVV10 can give a metal moments that are too large, or that the real one lacks, and can choose the wrong order."], "caution": "The crystal's structure or ground state is in some doubt; see the notes after the results.", "values": {"mean_charges_e": {"V": 1.39, "Se": -0.46}, "charges_of_unlike_sites_e": {"Se1": -0.74, "Se2": -0.32, "Se3": -0.39, "Se4": -0.71, "Se5": -0.32, "Se6": -0.29}, "mean_basin_volumes_Å3": {"V": 10.0, "Se": 25.7}}, "structure": {"cell": {"a": 10.049, "b": 3.452, "c": 10.523, "beta": 107.21}, "sites": [["V", "2e", 0.0192, 0.25, 0.3222], ["V", "2e", 0.3596, 0.25, 0.7689], ["Se", "2e", 0.1209, 0.25, 0.5908], ["Se", "2e", 0.4434, 0.25, 0.1359], ["Se", "2e", 0.5494, 0.25, 0.3656], ["Se", "2e", 0.7718, 0.25, 0.1417], ["Se", "2e", 0.7829, 0.25, 0.6432], ["Se", "2e", 0.9445, 0.25, 0.8483]], "relaxed_in": "r²SCAN+rVV10", "starting_structure": "a guess, made by putting other elements into another crystal's structure, and relaxing or resizing it with learned potentials"}, "ground_state": {"method": "r²SCAN+rVV10", "program": "our DFT code", "energy_above_hull_meV_per_atom": 48, "magnetic_order": "antiferromagnetic"}, "notes_on_the_results": {"notes": ["The remaining notes are on the crystal's structure and ground state.", "In its magnetic order, a distortion shifts atoms by up to 0.01 Å, which is averaged out in the structure that is given."]}, "run_times": {"this_property": ["Our DFT code, r²SCAN+rVV10 single point with Bader charges (32 atoms, 135 k-points, spin-polarised): 6.0 min on 16 vCPUs (AMD EPYC)."]}}